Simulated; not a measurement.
{"material": "amorphous Si₉₄Y₆ oxynitride with 37% N", "family": "silicate, aluminate and oxynitride glasses", "design": {"Al": 0, "Mg": 0, "Sr": 0, "La": 0, "Y": 6, "Sc": 0, "Ta": 0, "Ti": 0, "nitrogen": 37}, "nominal_atomic_percent": {"Si": 35.31, "Y": 2.25, "O": 39.34, "N": 23.1}, "method": "One small cell of this glass, which a learned potential quenched from the melt. r²SCAN in the DFT code relaxed the atoms without spin, in a cell whose volume the potential had set, and HSE06 was run on the result. A gap lies between a cell's highest filled and lowest empty levels at Γ, so tail and defect states count. The formation energy is from the elements' crystals and O₂ and N₂ molecules, with no correction. The quench is many orders of magnitude faster than any real melt's, and the glass has no hydrogen or pores, so a deposited film may be denser or lighter. This composition may crystallise, unmix or lose nitrogen when it is really melted.", "check_against_measurements": "None of these values has been checked against measurements.", "atoms_in_the_cell": {"N": 18, "O": 32, "Si": 28, "Y": 2}, "shows_crystalline_order": false, "formation_energy_ev_per_atom": -2.167, "r2scan_gap_ev": 3.704, "hse06_gap_ev": 4.636, "relaxation": {"converged": true, "steps": 6, "energy_change_ev": -0.151, "largest_force_left_ev_per_angstrom": 0.042}, "structure_from_the_learned_potential": {"cubic_cell_side_angstrom": 10.074, "positions_angstrom": {"N": [[3.497, 7.386, 1.063], [7.997, 3.878, 6.884], [5.869, 2.839, 10.043], [10.029, 0.097, 0.402], [0.404, 8.596, 8.043], [9.851, 5.871, 7.658], [9.887, 7.16, 0.355], [1.118, 7.704, 2.681], [0.365, 3.0, 3.252], [6.947, 6.434, 7.959], [7.846, 3.143, 4.036], [4.072, 0.734, 7.075], [8.522, 2.664, 1.088], [3.77, 1.011, 4.684], [4.488, 0.209, 0.052], [9.144, 5.186, 2.35], [1.689, 5.325, 2.282], [9.81, 1.629, 8.463]], "O": [[5.175, 8.954, 2.422], [8.033, 4.569, 9.46], [5.668, 2.901, 5.659], [2.948, 3.372, 3.735], [9.669, 2.114, 5.825], [3.599, 8.509, 5.694], [4.909, 6.239, 6.037], [6.307, 0.326, 5.373], [7.506, 1.313, 7.326], [1.374, 9.831, 5.779], [2.168, 0.262, 8.772], [2.329, 6.339, 6.39], [6.946, 5.264, 4.537], [5.101, 4.385, 7.92], [8.691, 9.364, 6.121], [6.723, 4.516, 1.84], [8.103, 8.702, 9.36], [3.521, 2.488, 9.012], [5.863, 7.933, 0.018], [3.898, 4.855, 0.084], [4.688, 1.987, 2.279], [0.748, 3.003, 0.583], [9.021, 0.733, 3.752], [8.572, 8.679, 2.112], [0.87, 4.833, 5.025], [3.472, 6.649, 3.874], [6.384, 8.96, 7.54], [1.912, 6.333, 9.149], [6.822, 0.756, 1.337], [4.306, 6.836, 8.486], [0.174, 7.427, 5.527], [2.266, 0.975, 2.495]], "Si": [[5.324, 5.952, 7.57], [7.672, 4.665, 3.157], [5.437, 1.42, 0.919], [3.057, 10.012, 5.84], [0.261, 6.403, 1.924], [1.55, 4.199, 3.631], [0.153, 8.817, 6.359], [8.809, 2.308, 7.195], [9.685, 1.87, 0.098], [4.707, 8.688, 0.917], [9.271, 2.257, 4.239], [8.22, 5.228, 7.962], [9.052, 8.667, 0.59], [7.034, 3.806, 5.404], [7.271, 9.948, 6.652], [3.65, 0.882, 8.755], [0.594, 0.07, 8.829], [4.579, 3.661, 9.286], [6.795, 7.966, 8.778], [7.254, 3.675, 0.52], [9.831, 3.607, 1.775], [2.596, 6.856, 2.503], [3.377, 1.839, 3.239], [0.471, 6.988, 8.843], [0.743, 6.013, 6.147], [5.032, 1.41, 5.77], [3.559, 6.917, 5.473], [3.394, 6.355, 9.763]], "Y": [[0.632, 9.821, 2.795], [7.002, 9.826, 3.13]]}}, "structure_relaxed_by_dft": {"cubic_cell_side_angstrom": 10.074, "positions_angstrom": {"N": [[3.489, 7.383, 1.06], [8.025, 3.891, 6.874], [5.862, 2.835, 10.054], [10.027, 0.09, 0.387], [0.422, 8.586, 8.047], [9.839, 5.875, 7.648], [9.862, 7.149, 0.351], [1.121, 7.704, 2.682], [0.391, 2.966, 3.246], [6.921, 6.449, 7.948], [7.876, 3.137, 4.043], [4.085, 0.71, 7.099], [8.544, 2.713, 1.055], [3.77, 1.042, 4.71], [4.491, 0.219, 0.087], [9.152, 5.172, 2.356], [1.657, 5.309, 2.255], [9.816, 1.626, 8.46]], "O": [[5.163, 8.945, 2.431], [7.991, 4.608, 9.46], [5.693, 2.906, 5.683], [2.949, 3.382, 3.739], [9.668, 2.098, 5.809], [3.57, 8.517, 5.655], [4.888, 6.253, 6.042], [6.316, 0.347, 5.379], [7.517, 1.339, 7.338], [1.373, 9.857, 5.833], [2.183, 0.251, 8.808], [2.316, 6.342, 6.393], [6.946, 5.257, 4.534], [5.111, 4.391, 7.932], [8.702, 9.382, 6.144], [6.706, 4.523, 1.85], [8.1, 8.716, 9.323], [3.518, 2.483, 8.986], [5.859, 7.964, 0.008], [3.87, 4.836, 0.073], [4.733, 1.987, 2.321], [0.79, 2.955, 0.59], [9.038, 0.701, 3.721], [8.538, 8.643, 2.084], [0.853, 4.861, 4.996], [3.433, 6.611, 3.878], [6.377, 8.996, 7.54], [1.894, 6.31, 9.16], [6.838, 0.753, 1.358], [4.275, 6.832, 8.49], [0.169, 7.437, 5.524], [2.324, 0.955, 2.5]], "Si": [[5.295, 5.961, 7.576], [7.677, 4.644, 3.151], [5.454, 1.419, 0.948], [3.057, 10.03, 5.854], [0.244, 6.412, 1.95], [1.547, 4.19, 3.621], [0.16, 8.816, 6.366], [8.834, 2.31, 7.182], [9.69, 1.87, 0.094], [4.7, 8.685, 0.931], [9.283, 2.218, 4.217], [8.205, 5.242, 7.961], [9.025, 8.656, 0.565], [7.06, 3.802, 5.4], [7.28, 9.978, 6.654], [3.667, 0.872, 8.781], [0.609, 0.064, 8.825], [4.575, 3.653, 9.289], [6.777, 7.989, 8.764], [7.241, 3.686, 0.531], [9.876, 3.609, 1.77], [2.584, 6.827, 2.493], [3.397, 1.852, 3.244], [0.464, 6.977, 8.854], [0.739, 6.016, 6.133], [5.03, 1.423, 5.795], [3.532, 6.923, 5.464], [3.38, 6.339, 9.773]], "Y": [[0.652, 9.85, 2.698], [6.996, 9.795, 3.126]]}}, "run_times": ["a learned potential's quench at 7 K/ps in LAMMPS, 4 melts to a run, 4 runs (402 atoms): 3,526 to 3,896 s each on 4 vCPUs (AMD EPYC).", "a learned potential's quench of 6 small cells in LAMMPS (80 atoms): 209 s on 4 vCPUs (AMD EPYC).", "r²SCAN relaxation, 6 runs (77 to 80 atoms): 15 to 71 s each on 16 vCPUs (AMD EPYC, Intel Xeon).", "r²SCAN single point, 6 runs (77 to 80 atoms): 6 to 12 s each on 16 vCPUs (AMD EPYC, Intel Xeon).", "HSE06 single point, 6 runs (77 to 80 atoms): 12 to 46 s each on 16 vCPUs (AMD EPYC, Intel Xeon)."]}